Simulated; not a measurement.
{"formula": "ZrPtZn2", "space_group": "Cmcm", "property": "Bader charges", "method": {"name": "r²SCAN, with Bader's analysis of the density", "program": "our DFT code", "known_error": "In our tests on over 100 crystals, our DFT code's and VASP's mean charges of an element differed by 0.01 e in the median, and by about 0.3 e at most, in perchlorates, where our DFT code's match a calculation with all the electrons."}, "notes": ["A Bader charge is not an oxidation state: in a salt it's usually smaller, and in an alloy it also counts how the atoms share the space.", "Our own script averages the atoms' charges, and gives any maximum of the density on a bond between two like atoms of a non-metal or metalloid to those atoms.", "Electrons between the atoms, as in an electride, count as an atom's unless the density has a maximum there.", "The values leave out spin–orbit coupling."], "values": {"mean_charges_e": {"Zr": 1.67, "Pt": -1.62, "Zn": -0.02}, "mean_basin_volumes_Å3": {"Zr": 14.8, "Pt": 23.1, "Zn": 14.1}}, "structure": {"cell": {"a": 4.293, "b": 9.375, "c": 6.576}, "sites": [["Zr", "4c", 0, 0.0853, 0.25], ["Pt", "4c", 0, 0.7908, 0.25], ["Zn", "8f", 0, 0.3753, 0.0569]], "relaxed_in": "r²SCAN", "starting_structure": "a guess, made by putting other elements into a known structure and scaling its cell"}, "ground_state": {"method": "r²SCAN", "program": "our DFT code", "energy_above_hull_meV_per_atom": 64, "magnetic_order": "none"}, "run_times": {"this_property": ["Our DFT code, r²SCAN single point with Bader charges (8 atoms, 800 k-points): 55 s on 4 vCPUs (Intel Xeon)."]}}